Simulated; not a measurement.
{"formula": "Ra2Pb3O8", "space_group": "C2/m", "property": "effective masses", "method": {"name": "r²SCAN without spin–orbit coupling or phonons, as the bare bands' conductivity masses, averaged over each edge's carriers at 300 K", "program": "The DFT code and BoltzTraP2 26.3.1", "known_error": "In our tests against HSE06 with spin–orbit coupling, r²SCAN's mean masses were 8% off for the electrons of 12 semiconductors and 13% off for the holes of nine, which were mostly too light."}, "notes": ["A carrier's mass is the harmonic mean over directions.", "The distance to the next band is the least at one k-point, among the states within 0.1 eV of the edge.", "Spin–orbit coupling on its heavy atoms can change the masses markedly.", "Coordinates of k are in the reciprocal axes of the conventional cell.", "The remaining notes are on the crystal's structure and ground state.", "Nearly all the compounds of Ra from which the hull is built are copies of like elements' compounds, so a missing competing phase is likelier than usual.", "The gap in r²SCAN is typically 20 to 30% too narrow, by our tests."], "structure": {"cell": {"a": 13.044, "b": 6.838, "c": 5.74, "beta": 110.4}, "sites": [["Ra", "4i", 0.2829, 0, 0.8312], ["Pb", "2a", 0, 0, 0], ["Pb", "4h", 0, 0.2594, 0.5], ["O", "4i", 0.0938, 0, 0.405], ["O", "4i", 0.393, 0, 0.5147], ["O", "8j", 0.0962, 0.2162, 0.8874]], "relaxed_in": "r²SCAN", "starting_structure": "a guess, made by putting other elements into another crystal's structure, with its cell estimated from like compounds, by learned potentials and a fit to DFT's volumes"}, "values": {"electron_mass_mₑ": 0.36, "electron_masses_by_direction_mₑ": {"along b": 0.32, "at 9° from c": 0.36, "at 9° from the normal to the bc plane": 0.41}, "electron_density_of_states_mass_mₑ": 0.35, "effective_density_of_conduction_states_at_300_K_per_cm3": 5.3e+18, "conduction_bottom_at": "Γ", "distance_to_the_next_conduction_band_eV": 2.47, "hole_mass_mₑ": 3.0, "hole_masses_by_direction_mₑ": {"along b": 1.5, "along c": 3.5, "normal to the bc plane": 16}, "hole_density_of_states_mass_mₑ": 5.0, "effective_density_of_valence_states_at_300_K_per_cm3": 2.8e+20, "valence_top_at": "near k = (0.07, 0.52, 0.03)", "distance_to_the_next_valence_band_eV": 0.19}, "ground_state": {"method": "r²SCAN", "program": "dft", "energy_above_hull_meV_per_atom": 9, "magnetic_order": "none"}, "run_times": {"this_property": ["r²SCAN single point with band energies, 5 runs (13 atoms, 48 k-points): from 9 s (bands at 194 k-points) to 42 s (bands at 320 k-points) on 16 vCPUs, summing to 2.2 min.", "r²SCAN single point with band energies, 2 runs (13 atoms, 48 k-points): 26 s (bands at 1 k-point) and 45 s (bands at 48 k-points) on 4 vCPUs (Intel Xeon).", "BoltzTraP2, band interpolation and Boltzmann transport (13 atoms, 6 bands, 556 irreducible k-points): 31 s on 4 vCPUs (AMD EPYC).", "Together these used 42 vCPU-minutes."]}}